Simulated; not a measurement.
{"property": "nucleation of a metal on a surface: a small cluster", "metal": "Co", "atoms": 3, "substrate": "Si(100)-(2×1), with one F on each dimer atom", "series": ["Co clusters on Si(100)-(2×1), with one F on each dimer atom, by the number of atoms", "Clusters of 3 atoms on Si(100)-(2×1), with one F on each dimer atom, by the metal", "Clusters of 3 Co atoms, by the substrate"], "slab": "The slab was cut from the bulk crystal, with 7 atomic layers and an H-capped back. The lowest 2 layers and their H are held. Its cell has 80 atoms.", "method": "Plane-wave PAW DFT, with a dipole correction, a 2×2 k-mesh shifted off Γ and 0.03 eV of Gaussian smearing, from which the energies are extrapolated to none. r²SCAN+rVV10 (cutoff 570 eV) chose the structures. PBEsol (510 eV) and rev-vdW-DF2 (510 eV) relaxed those again wherever they give a value, with no wider search. All are on r²SCAN+rVV10's lattice. In the DFT code each final energy had a search for lower electronic states with collinear spins, which doesn't try every magnetic order. There is no spin–orbit, zero-point or thermal term, and no vibrations were calculated. The free atom is in each method's lowest state, which needn't be the real atom's.", "search": "The learned potentials PET-MAD-S v1.6.0 and PET-OMat-S v1.0.0 (with D3) and a third one relaxed 530 random, grown and altered starts, and any that split or came within 4.3 Å of its periodic image was dropped. r²SCAN+rVV10 at 450 eV on a 1×1 k-mesh shifted off Γ began to relax 9 of their low structures, and went on with 4, of which 1 had the full settings. A potential also chose some of the relaxations' steps, but every structure here ends on DFT's own forces (at most 0.06 eV/Å, or 0.08 in the other relaxed methods).", "definitions": "On the learned potentials most of this metal's clusters break bonds of this surface, so flat and heaped ones aren't compared. The energies are of the lowest structure that was met by relaxing clusters onto the surface, and include any reaction, so the binding against free atoms is only a lower bound. A positive binding is a gain.", "known_errors": "This method missed our own marks against measurements. In r²SCAN+rVV10, dimers' binding on metals had a median error of 47% (0.09 eV; always guessing the measured median gives 34%), too strong in 6 of 14, with the right sign in 10 of 11 changes over 0.1 eV. Lone atoms' binding, nearly all on metals, had a median error of 26% (0.53 eV; always guessing the measured median gives 15%), too strong in 21 of 26, with the right sign in 48 of 62 changes over 0.1 eV. Whether the flat cluster of six is the lower gave the observed wetting in 50 of 59 pairs, and wrongly said 'wets' in 9 and 'does not wet' in 0, while guessing that metals alone are wetted gets 50. No nitride, silica or passivated face was among these. A search of twice the effort from another seed, on 5 random pairs of this sort, ended over 0.1 eV lower for 3 of 10 structures and as much higher for 1 (by at most 0.6 eV, or 4% of that one's binding against free atoms).", "doubts": ["Some of these results are doubtful; see the notes after them."], "energies_eV": {"binding per atom, against lone adatoms": {"r²SCAN+rVV10": -0.12, "PBEsol": -0.33, "rev-vdW-DF2": -0.18}, "energy per atom over the bulk metal": {"r²SCAN+rVV10": 1.22, "PBEsol": 0.88, "rev-vdW-DF2": 1.14}, "binding per atom, against free atoms": {"r²SCAN+rVV10": 3.67, "PBEsol": 4.94, "rev-vdW-DF2": 4.03}}, "agreement_on_the_sign": {"binding per atom, against lone adatoms": "all 3 methods agree"}, "structures_in_r²SCAN+rVV10": {"surface_cell_ang": [[10.87, 0.0], [0.0, 10.87]], "lowest": {"shape": "planar", "raised_atoms": 1, "distances_between_neighbours_ang": [2.35, 2.45], "each_atom's_nearest_in_the_slab_ang": ["Si 2.25, Si 2.31, Si 2.43", "Si 2.25, Si 2.25, Si 2.36, Si 2.36, Si 2.36, Si 2.36", "Si 2.17, Si 2.26, Si 2.27"], "heights_over_the_clean_slab's_highest_atom_but_H_ang": [-4.38, -3.34, -2.21], "largest_move_of_a_slab_atom_but_H_ang": 0.77, "atoms'_Hirshfeld_moments_muB": [1.2, 0.4, 1.2], "moment_of_the_cell_muB": 3.0, "highest_filled_and_lowest_empty_level_on_the_mesh_from_the_vacuum_eV": [-6.12, -5.53], "binding_within_the_cluster_lifted_off_and_frozen_eV": 3.58, "binding_of_that_frozen_cluster_to_the_slab_eV": 7.43, "distance_to_its_periodic_image_ang": 9.0, "atoms_from_its_middle_ang": ["Co -1.02 1.02 -1.07", "Co 1.24 -1.24 -0.03", "Co -0.22 0.22 1.10"], "nearest_slab_atoms_ang": ["Si -1.54 1.53 2.23", "Si 3.25 -0.45 0.62", "Si 0.45 -3.25 0.62", "Si -2.38 2.38 -2.24", "Si 0.32 2.39 0.70", "Si -2.38 -0.32 0.70", "Si 0.44 -0.44 -2.10", "Si 1.70 1.00 -0.60", "Si -1.00 -1.70 -0.60", "Si 2.27 -2.27 1.82", "Si -0.94 0.94 -3.50", "Si -3.66 0.98 -0.84", "Si -0.98 3.66 -0.84", "F -1.49 1.46 3.82"]}}, "lone_adatom": {"binding_against_the_free_atom_eV": {"r²SCAN+rVV10": 3.79, "PBEsol": 5.26, "rev-vdW-DF2": 4.21}, "in_r²SCAN+rVV10": {"each_atom's_nearest_in_the_slab_ang": ["Si 2.15, Si 2.15, Si 2.25, Si 2.32, Si 2.32, Si 2.32"], "heights_over_the_clean_slab's_highest_atom_but_H_ang": [-1.96], "largest_move_of_a_slab_atom_but_H_ang": 0.16, "bader_charge_e": -0.71, "atoms'_Hirshfeld_moments_muB": [0.5], "moment_of_the_cell_muB": 1.0, "highest_filled_and_lowest_empty_level_on_the_mesh_from_the_vacuum_eV": [-6.39, -5.94]}}, "free_atom's_unpaired_electrons": {"r²SCAN+rVV10": 3.0, "PBEsol": 3.0, "rev-vdW-DF2": 3.0, "HSE06+D3(BJ)": 3.0}, "bulk_metal_cohesive_energy_eV": {"r²SCAN+rVV10": 4.89, "PBEsol": 5.82, "rev-vdW-DF2": 5.17}, "fcc_Co_over_the_hcp_that_is_the_reference_eV": {"r²SCAN+rVV10": -0.04, "PBEsol": 0.02, "rev-vdW-DF2": 0.02}, "clean_slab_in_r²SCAN+rVV10": {"band_edges_from_the_vacuum_on_a_2x2_mesh_through_Gamma_eV": [-6.68, -5.48]}, "other_runs": "Those of the lone adatom, the clean slab and the other references are in this pair's record of two atoms, and each smaller cluster's in its own.", "notes_on_the_results": {"doubts": ["The lone adatom lies 2.0 Å below the slab's highest atom but H, and so in the surface or a hollow of it.", "An atom of the lowest cluster of 2 lies 3.0 Å below the slab's highest atom but H, and so in the surface or a hollow of it.", "An atom of the lowest cluster lies 4.4 Å below the slab's highest atom but H, and so in the surface or a hollow of it.", "The cluster that the energies use lies wholly beneath the slab's top layer, so they say nothing of how the metal binds to this surface or wets it.", "On the learned potentials, bonds of the slab parted under 76% of the clusters of four that were let down on it. Such structures are many, so a lower one may well have been missed, for the lone adatom too."]}, "run_times": ["relaxations with a learned potential, and not DFT, 2 runs (83 atoms): 10 to 20 s each on one shared H100.", "search for a cluster's structures on the learned potential PET-MAD-S v1.6.0 (83 atoms): 1,363 s on 8 vCPUs (AMD EPYC).", "search for a cluster's structures on the learned potential PET-OMat-S v1.0.0 (83 atoms): 746 s on 8 vCPUs (Intel Xeon).", "r²SCAN+rVV10 points of a first look at a cluster, in the DFT code, 5 runs (83 atoms): 85 to 171 s each on 8 vCPUs (AMD EPYC, AMD EPYC 9755, Intel Xeon).", "r²SCAN+rVV10 points of a first look at a cluster (first steps chosen on PET-MAD-S v1.6.0, corrected to them), in the DFT code, 2 runs (83 atoms): 111 to 128 s each on 8 vCPUs (AMD EPYC, Intel Xeon).", "r²SCAN+rVV10 points of a first look at a cluster (first steps chosen on PET-OMat-S v1.0.0, corrected to them), in the DFT code, 2 runs (83 atoms): 90 to 107 s each on 8 vCPUs (AMD EPYC).", "r²SCAN+rVV10 points that relax a cluster (first steps chosen on PET-OMat-S v1.0.0, corrected to them), in the DFT code, 2 runs (83 atoms): 204 to 568 s each on 8 vCPUs (Intel Xeon).", "r²SCAN+rVV10 points that relax a cluster (first steps chosen on PET-MAD-S v1.6.0, corrected to them), in the DFT code, 2 runs (83 atoms): 194 to 266 s each on 8 vCPUs (AMD EPYC 9755, Intel Xeon).", "r²SCAN+rVV10 points that relax a cluster, with the search for lower states (first steps chosen on PET-OMat-S v1.0.0, corrected to them), in the DFT code (83 atoms): 679 s on 16 vCPUs (AMD EPYC 9755).", "PBEsol points that relax a cluster, with the search for lower states (first steps chosen on PET-OMat-S v1.0.0, corrected to them), in the DFT code (83 atoms): 261 s on 16 vCPUs (AMD EPYC).", "rev-vdW-DF2 points that relax a cluster, with the search for lower states (first steps chosen on PET-OMat-S v1.0.0, corrected to them), in the DFT code (83 atoms): 290 s on 16 vCPUs (Intel Xeon 6975P-C).", "r²SCAN+rVV10 single points of a cluster lifted off its slab, with the search for lower states, in the DFT code (3 atoms): 923 s on 8 vCPUs (AMD EPYC 9755)."]}